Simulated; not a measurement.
{"series": "The (115)[1-10] symmetric tilt boundary in C11b crystals", "what_changes": "the crystal", "about": "These values are gathered from the members' own records, and the series may have further members that aren't given here. A pair of members is compared in the methods that have both. The methods disagree on it if two put it in opposite orders, each by more than any stated margin, and it's otherwise too close to tell if one is within that margin. Signs are counted likewise. A percentage is null where the mean size is within the margin. Agreement between methods doesn't show that they're right.", "quantities": [{"quantity": "the boundary's energy, in J/m²", "methods_and_checks": ["DFT at 0 K in the DFT code, on the lowest form that a search with potentials found, but for any that was set aside. r²SCAN relaxed it, and PBEsol and RPBE are single points, scaled to their own bulk volumes. The boundary has the crystal's own composition. The parted faces keep the boundary's repeat, with no larger reconstruction, and may keep part of the boundary. A larger repeat or a further search may find a weaker cut. Our energies of conducting compounds' boundaries have no lab check, as we found no usable measurement."], "members": [{"member": "MoSi2", "r²SCAN": 2.094, "PBEsol": 2.052, "RPBE": 1.866}, {"member": "WSi2", "note": "With all its atoms free, the cleaved cell's thin grains or its second boundary changed, and r²SCAN's work of separation was 3.31 J/m². So the half of it around that boundary was held, which can leave the work a few per cent high.", "r²SCAN": 2.174, "PBEsol": 2.088, "RPBE": 1.901}], "agreement": {"margin": 0.02, "all methods": {"on_each_member's_sign": {"agree": 2, "disagree": 0}, "on_each_pair's_order": {"agree": 1, "disagree": 0}}, "PBEsol against r²SCAN": {"on_each_member's_sign": {"agree": 2, "disagree": 0}, "on_each_pair's_order": {"agree": 1, "disagree": 0}, "mean_difference": -0.064, "mean_absolute_difference_as_percent_of_the_mean_size": 3.0, "mean_absolute_difference_in_changes_between_members_as_percent_of_their_mean_size": 55.0}, "RPBE against r²SCAN": {"on_each_member's_sign": {"agree": 2, "disagree": 0}, "on_each_pair's_order": {"agree": 1, "disagree": 0}, "mean_difference": -0.25, "mean_absolute_difference_as_percent_of_the_mean_size": 11.7, "mean_absolute_difference_in_changes_between_members_as_percent_of_their_mean_size": 56.3}}}, {"quantity": "the work of separation, in J/m²", "methods_and_checks": ["DFT at 0 K in the DFT code, on the lowest form that a search with potentials found, but for any that was set aside. r²SCAN relaxed it, and PBEsol and RPBE are single points, scaled to their own bulk volumes. The boundary has the crystal's own composition. The parted faces keep the boundary's repeat, with no larger reconstruction, and may keep part of the boundary. A larger repeat or a further search may find a weaker cut. Our energies of conducting compounds' boundaries have no lab check, as we found no usable measurement."], "members": [{"member": "MoSi2", "r²SCAN": 3.26, "PBEsol": 3.69, "RPBE": 2.8}, {"member": "WSi2", "note": "With all its atoms free, the cleaved cell's thin grains or its second boundary changed, and r²SCAN's work of separation was 3.31 J/m². So the half of it around that boundary was held, which can leave the work a few per cent high.", "r²SCAN": 3.34, "PBEsol": 3.72, "RPBE": 2.83}], "agreement": {"margin": 0.04, "all methods": {"on_each_member's_sign": {"agree": 2, "disagree": 0}, "on_each_pair's_order": {"agree": 0, "disagree": 0, "too_close_to_tell": 1}}, "PBEsol against r²SCAN": {"on_each_member's_sign": {"agree": 2, "disagree": 0}, "on_each_pair's_order": {"agree": 0, "disagree": 0, "too_close_to_tell": 1}, "mean_difference": 0.405, "mean_absolute_difference_as_percent_of_the_mean_size": 12.3, "mean_absolute_difference_in_changes_between_members_as_percent_of_their_mean_size": 62.5}, "RPBE against r²SCAN": {"on_each_member's_sign": {"agree": 2, "disagree": 0}, "on_each_pair's_order": {"agree": 0, "disagree": 0, "too_close_to_tell": 1}, "mean_difference": -0.485, "mean_absolute_difference_as_percent_of_the_mean_size": 14.7, "mean_absolute_difference_in_changes_between_members_as_percent_of_their_mean_size": 62.5}}}, {"quantity": "the excess volume, in Å³/Å²", "methods_and_checks": ["DFT at 0 K in the DFT code, on the lowest form that a search with potentials found, but for any that was set aside. r²SCAN relaxed it, and PBEsol and RPBE are single points, scaled to their own bulk volumes. The boundary has the crystal's own composition. The parted faces keep the boundary's repeat, with no larger reconstruction, and may keep part of the boundary. A larger repeat or a further search may find a weaker cut. Our energies of conducting compounds' boundaries have no lab check, as we found no usable measurement."], "members": [{"member": "MoSi2", "r²SCAN": 0.25}, {"member": "WSi2", "note": "With all its atoms free, the cleaved cell's thin grains or its second boundary changed, and r²SCAN's work of separation was 3.31 J/m². So the half of it around that boundary was held, which can leave the work a few per cent high.", "r²SCAN": 0.29}]}]}